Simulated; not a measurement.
{"material": "P6/mmm LaCu₂(10-11) on Pnnm FeAs₂(010)", "family": "metals on semiconductors and insulators", "design": {"substrate": "FeAs2", "film": "LaCu2", "fit": 1}, "method": "One abrupt interface between two stoichiometric slabs in vacuum, at 0 K, with the film strained to the substrate. Indices are on the axes of each space group's standard setting. Each crystal was relaxed beforehand in r²SCAN+rVV10 in VASP. The learned potential PET-MAD ranked its faces and endings, and with D3 chose the arrangement, and but for magnetic metals and some other magnets set the film's thinning and inner displacements and each slab's far face, which DFT holds as they are. r²SCAN+rVV10 in our DFT code (PAW, 480 eV, dipole correction) relaxed up to 6 Å on each side of the interface, and the same atoms of each slab alone, for up to three pairs of endings. The values are those of the pair with the highest work of separation less the cost of its two cuts, which is the potential's less what the bare slabs gain in DFT. Band edges are those of the unstrained bulk crystals in HSE06, plus any spin–orbit shift from r²SCAN in VASP, lined up by the atoms' potentials in each slab's middle, and followed to the interface along any field there.", "check_against_measurements": {"summary": "The barriers were compared with published measurements on 249 pairs, whatever face was measured and with a pair's two barriers related by its measured gap, and were 0.45 eV off for electrons and 0.53 for holes (root mean square), with the largest misses on wide gaps. Their differences between two substrates under one metal beat predicting none, though for electrons only narrowly without the gaps of over 5 eV, but those between two metals on one substrate didn't: they were 0.44 eV off against 0.38, though 70% of those measured at 0.2 eV or more had the right sign. The works were compared with those of 62 pairs, mostly from liquid drops on ceramics or glass and then raised by 28% (the median by which the solid metals' calculated surface energies exceed their liquids' measured surface tensions), and were 0.76 J/m² too high on average, most of all on nitrides, SiC and diamond, and their differences were worse than predicting none (1.04 against 0.54 J/m²). The dipole is unchecked. Where two metals' barriers were calculated to differ by 0.65 eV or more, the measured difference was typically a third of that, so a ranking of metals is the calculation's, and may not hold in real contacts. The 25 electron barriers that were calculated at 0.6 eV or less, with 1.5 eV or more for holes, were 0.5 eV too low on average. About a fifth of the library was added after this comparison: most of its magnets, ordered alloys and semimetals, every crystal of over 24 atoms, and those with Pr, Nd or a noble gas. Eleven electron barriers with those metals, seven of them Cr's, were then 0.77 eV off, or 0.43 without Cr on BN, which was 2.2 eV too low. Three more were stopped unfinished.", "properties": {"electron barrier": {"bar": "missed, with an error in a change of substrate of 0.63 eV, against a bar of 0.40 and 1.31 for predicting no change", "least_change_taken_as_resolved": "0.65 eV"}, "hole barrier": {"bar": "missed, with an error in a change of substrate of 0.80 eV, against a bar of 0.40 and 1.71 for predicting no change", "least_change_taken_as_resolved": "0.8 eV"}}, "failed": {"a barrier's change between two metals on one substrate": "an error of 0.44 eV, against a bar of 0.40 and 0.38 for predicting no change", "work of separation": "an error in a change of 1.04 J/m², against a bar of 0.45 and 0.54 for predicting no change"}}, "known_limit": "Against measurements of liquid metals on crystals with a gap, this method's works of separation did worse than predicting no change. They are those of ideal, clean faces, and can be many times the measured ones, above all on diamond, SiC and nitrides.", "warnings": ["FeAs₂ is taken to have no magnetic order, and so has no spin here, whether or not r²SCAN would give it a moment.", "Nothing tests how far the two crystals would react in time, or whether this interface could be grown. Other faces, endings or oxygen contents can give very different values."], "caution": "Some of these results are doubtful; see the notes after them.", "substrate": {"formula": "FeAs2", "space_group": "Pnnm", "lattice_lengths_A": [5.241, 5.952, 2.864], "face": "(010)", "cells_in_the_ending": 1, "outer_planes_before_relaxing": "As, Fe at 0.8 Å, As at 1.6 Å, As at 3.0 Å", "on_the_relaxed_bare_face": "each element's outermost atom lies at a depth of 0.0 Å for As and 1.0 Å for Fe", "hse06_gap_eV": 1.32, "r2scan_rvv10_gap_without_spin_orbit_coupling_eV": 0.52, "spin_orbit_coupling_included": true, "bare_ionisation_energy_eV": 5.9, "bare_electron_affinity_eV": 4.58}, "film": {"formula": "LaCu2", "space_group": "P6/mmm", "lattice_lengths_A": [4.283, 4.283, 3.848], "face": "(10-11)", "cells_in_the_ending": 1, "outer_planes_before_relaxing": "Cu, La at 0.4 Å, Cu at 0.9 Å, Cu at 2.7 Å", "on_the_relaxed_bare_face": "each element's outermost atom lies at a depth of 0.0 Å for Cu and 0.0 Å for La", "note": "The lattice lengths are the unstrained crystal's, and the bare levels the strained film's.", "bare_work_function_eV": 3.01}, "fit": "4 cells of LaCu₂(10-11) on 6 of FeAs₂(010), with [1-210] along [001], in 90.0 Å² and 204 atoms; the film is strained by +0.3% and −1.9% in the plane and +1.3% along its normal", "values": {"electron_barrier_eV": 0.4, "hole_barrier_eV": 0.92, "work_of_separation_J_per_m2": 2.34, "shortest_distance_across_A": 2.4, "interface_dipole_eV": -1.97}, "standard_errors": {"electron_barrier_eV": 0.2, "hole_barrier_eV": 0.2, "interface_dipole_eV": 0.2}, "definitions": {"electron_barrier_eV": "The substrate's conduction edge less the Fermi level.", "hole_barrier_eV": "The Fermi level less the substrate's valence edge.", "work_of_separation_J_per_m2": "The energy to part the interface into two relaxed slabs, with the film still strained.", "shortest_distance_across_A": "The shortest distance between an atom of the substrate and one of the film.", "interface_dipole_eV": "How far joining raises the film's levels against the substrate's, from where a common vacuum level puts them.", "standard_errors": "Rough allowances for tied endings, a field in a slab, charge in r²SCAN's bands or a semimetal's gap on the k-mesh. They aren't statistical, and leave out the method's own error."}, "search": ["the learned potential PET-MAD, with D3's dispersion, relaxed 32 placings, and has a work of separation of 2.75 J/m² for this one", "FeAs₂ ends, before relaxing and in one cell of its face, in As, Fe at 0.8 Å, As at 1.6 Å, As at 3.0 Å", "LaCu₂ ends, before relaxing and in one cell of its face, in Cu, La at 0.4 Å, Cu at 0.9 Å, Cu at 2.7 Å"], "other_endings": [], "bonding": "shortest distance across 2.40 Å (Cu–As, the film's atom first); contacts within 1.17 times their covalent radii and 0.7 Å of both atoms' shortest: Cu–As 11.1 per nm² at 2.40–2.70 Å, La–Fe 6.7 per nm² at 2.67–3.30 Å, Cu–Fe 2.2 per nm² at 2.78 Å, La–As 11.1 per nm² at 2.95–3.29 Å", "structure": {"cell_A": [[8.591, 0.0, 0.0], [0.0, 10.482, 0.0], [0.0, 0.0, 48.0]], "symbols": "As Fe As As Fe As As Fe As As Fe As As Fe As As Fe As As Fe As As Fe As As Fe As As Fe As As Fe As As Fe As As Fe As As Fe As As Fe As As Fe As As Fe As As Fe As As Fe As As Fe As As Fe As As Fe As As Fe As As Fe As As Fe As As Fe As As Fe As As Fe As As Fe As As Fe As As Fe As As Fe As As Fe As As Fe As As Fe As As Fe As As Fe As As Fe As As Fe As As Fe As As Fe As As Fe As As Fe As As Fe As As Fe As As Fe As As Fe As As Fe As Cu La Cu Cu La Cu Cu La Cu Cu La Cu Cu La Cu Cu La Cu Cu La Cu Cu La Cu Cu La Cu Cu La Cu Cu La Cu Cu La Cu Cu La Cu Cu La Cu Cu La Cu Cu La Cu Cu La Cu Cu La Cu Cu La Cu Cu La Cu", "substrate_atoms": 144, "positions_from_the_learned_potential_A": [[0.0, 4.29, 6.53], [1.43, 2.69, 7.49], [0.0, 0.96, 8.17], [1.43, 3.56, 9.56], [0.0, 0.0, 10.35], [1.43, 1.67, 11.16], [0.0, 4.31, 12.48], [1.43, 2.62, 13.3], [0.0, 0.94, 14.12], [1.43, 3.56, 15.46], [0.0, 0.0, 16.28], [1.43, 1.69, 17.1], [0.0, 4.31, 18.44], [1.43, 2.62, 19.25], [0.0, 0.94, 20.07], [1.43, 3.56, 21.41], [0.0, 0.0, 22.23], [1.43, 1.69, 23.05], [8.59, 4.3, 24.37], [1.42, 2.62, 25.2], [8.58, 0.92, 25.92], [1.4, 3.62, 27.3], [8.58, 0.01, 28.01], [1.34, 1.63, 28.97], [0.0, 9.53, 6.53], [1.43, 7.93, 7.49], [0.0, 6.2, 8.17], [1.43, 8.8, 9.56], [0.0, 5.25, 10.35], [1.43, 6.91, 11.16], [0.0, 9.55, 12.48], [1.43, 7.86, 13.3], [0.0, 6.18, 14.12], [1.43, 8.8, 15.46], [0.0, 5.24, 16.28], [1.43, 6.93, 17.1], [0.0, 9.55, 18.44], [1.43, 7.86, 19.25], [0.0, 6.18, 20.07], [1.43, 8.8, 21.41], [0.0, 5.24, 22.23], [1.43, 6.93, 23.05], [8.58, 9.52, 24.34], [1.43, 7.87, 25.2], [8.59, 6.17, 26.01], [1.46, 8.86, 27.3], [0.01, 5.27, 28.14], [1.52, 6.87, 28.96], [2.87, 4.29, 6.53], [4.29, 2.69, 7.49], [2.87, 0.96, 8.17], [4.3, 3.56, 9.56], [2.87, 0.0, 10.35], [4.3, 1.67, 11.16], [2.86, 4.31, 12.48], [4.3, 2.62, 13.3], [2.86, 0.94, 14.12], [4.3, 3.56, 15.46], [2.86, 0.0, 16.28], [4.3, 1.69, 17.1], [2.86, 4.31, 18.44], [4.3, 2.62, 19.25], [2.86, 0.94, 20.07], [4.3, 3.56, 21.41], [2.86, 0.0, 22.23], [4.3, 1.69, 23.05], [2.86, 4.28, 24.34], [4.3, 2.61, 25.21], [2.86, 0.93, 26.01], [4.31, 3.59, 27.32], [2.85, 0.03, 28.14], [4.32, 1.66, 29.06], [2.87, 9.53, 6.53], [4.29, 7.93, 7.49], [2.87, 6.2, 8.17], [4.3, 8.8, 9.56], [2.87, 5.25, 10.35], [4.3, 6.91, 11.16], [2.86, 9.55, 12.48], [4.3, 7.86, 13.3], [2.86, 6.18, 14.12], [4.3, 8.8, 15.46], [2.86, 5.24, 16.28], [4.3, 6.93, 17.1], [2.86, 9.55, 18.44], [4.3, 7.86, 19.25], [2.86, 6.18, 20.07], [4.3, 8.8, 21.41], [2.86, 5.24, 22.23], [4.3, 6.93, 23.05], [2.86, 9.54, 24.37], [4.29, 7.87, 25.21], [2.86, 6.17, 25.92], [4.27, 8.86, 27.34], [2.87, 5.25, 28.0], [4.28, 6.68, 29.17], [5.73, 4.29, 6.53], [7.16, 2.69, 7.49], [5.73, 0.96, 8.17], [7.16, 3.56, 9.56], [5.73, 0.0, 10.35], [7.16, 1.67, 11.16], [5.73, 4.31, 12.48], [7.16, 2.62, 13.3], [5.73, 0.94, 14.12], [7.16, 3.56, 15.46], [5.73, 0.0, 16.28], [7.16, 1.69, 17.1], [5.73, 4.31, 18.44], [7.16, 2.62, 19.25], [5.73, 0.94, 20.07], [7.16, 3.56, 21.41], [5.73, 0.0, 22.23], [7.16, 1.69, 23.05], [5.72, 4.29, 24.36], [7.16, 2.63, 25.21], [5.73, 0.92, 25.97], [7.18, 3.62, 27.34], [5.73, 0.01, 28.07], [7.17, 1.41, 29.2], [5.73, 9.53, 6.53], [7.16, 7.93, 7.49], [5.73, 6.2, 8.17], [7.16, 8.8, 9.56], [5.73, 5.25, 10.35], [7.16, 6.91, 11.16], [5.73, 9.55, 12.48], [7.16, 7.86, 13.3], [5.73, 6.18, 14.12], [7.16, 8.8, 15.46], [5.73, 5.24, 16.28], [7.16, 6.93, 17.1], [5.73, 9.55, 18.44], [7.16, 7.86, 19.25], [5.73, 6.18, 20.07], [7.16, 8.8, 21.41], [5.73, 5.24, 22.23], [7.16, 6.93, 23.05], [5.73, 9.53, 24.36], [7.15, 7.85, 25.21], [5.73, 6.16, 25.97], [7.14, 8.84, 27.32], [5.72, 5.25, 28.08], [7.14, 6.9, 29.07], [6.82, 7.98, 41.37], [4.67, 10.05, 41.47], [4.68, 6.96, 40.83], [4.68, 4.84, 39.42], [6.83, 7.09, 38.62], [4.68, 9.27, 38.43], [4.68, 7.64, 36.52], [6.83, 9.84, 36.07], [6.83, 6.8, 35.62], [6.7, 5.47, 33.37], [4.58, 7.69, 33.72], [6.86, 9.32, 32.85], [6.81, 7.19, 31.54], [0.36, 9.29, 30.37], [4.61, 6.06, 31.51], [4.67, 2.74, 41.37], [2.53, 4.81, 41.47], [2.53, 1.72, 40.83], [2.53, 10.09, 39.42], [4.68, 1.85, 38.62], [2.53, 4.02, 38.43], [2.53, 2.4, 36.52], [4.68, 4.6, 36.07], [4.68, 1.56, 35.62], [4.81, 0.22, 33.36], [2.49, 2.17, 33.58], [4.65, 4.1, 32.83], [4.68, 1.95, 31.54], [6.7, 4.03, 30.44], [2.63, 0.78, 30.81], [2.53, 7.98, 41.37], [0.38, 10.05, 41.47], [0.38, 6.96, 40.83], [0.38, 4.84, 39.42], [2.53, 7.09, 38.62], [0.39, 9.27, 38.43], [0.38, 7.64, 36.52], [2.53, 9.84, 36.07], [2.53, 6.8, 35.62], [2.6, 5.37, 33.38], [0.42, 7.41, 33.59], [2.53, 9.6, 32.61], [2.45, 7.21, 31.42], [4.81, 9.28, 30.43], [0.27, 6.03, 30.82], [0.38, 2.74, 41.37], [6.82, 4.81, 41.47], [6.82, 1.72, 40.83], [6.83, 10.09, 39.42], [0.38, 1.85, 38.62], [6.83, 4.02, 38.43], [6.83, 2.4, 36.52], [0.38, 4.6, 36.07], [0.38, 1.56, 35.62], [0.3, 0.14, 33.37], [6.91, 2.46, 33.73], [0.38, 4.36, 32.61], [0.45, 1.97, 31.42], [2.54, 4.05, 30.36], [6.88, 0.8, 31.55]], "relaxed_positions_A": [[0.0, 4.29, 6.53], [1.43, 2.69, 7.49], [0.0, 0.96, 8.17], [1.43, 3.56, 9.56], [0.0, 0.0, 10.35], [1.43, 1.67, 11.16], [0.0, 4.31, 12.48], [1.43, 2.62, 13.3], [0.0, 0.94, 14.12], [1.43, 3.56, 15.46], [0.0, 0.0, 16.28], [1.43, 1.69, 17.1], [0.0, 4.31, 18.44], [1.43, 2.62, 19.25], [0.0, 0.94, 20.07], [1.43, 3.56, 21.41], [0.0, 0.0, 22.23], [1.43, 1.69, 23.05], [8.59, 4.31, 24.39], [1.44, 2.62, 25.2], [8.59, 0.94, 25.96], [1.42, 3.62, 27.32], [8.58, 0.01, 28.04], [1.34, 1.61, 28.98], [0.0, 9.53, 6.53], [1.43, 7.93, 7.49], [0.0, 6.2, 8.17], [1.43, 8.8, 9.56], [0.0, 5.25, 10.35], [1.43, 6.91, 11.16], [0.0, 9.55, 12.48], [1.43, 7.86, 13.3], [0.0, 6.18, 14.12], [1.43, 8.8, 15.46], [0.0, 5.24, 16.28], [1.43, 6.93, 17.1], [0.0, 9.55, 18.44], [1.43, 7.86, 19.25], [0.0, 6.18, 20.07], [1.43, 8.8, 21.41], [0.0, 5.24, 22.23], [1.43, 6.93, 23.05], [8.58, 9.53, 24.36], [1.43, 7.86, 25.2], [8.59, 6.18, 26.03], [1.44, 8.86, 27.32], [0.03, 5.25, 28.16], [1.53, 6.85, 28.98], [2.87, 4.29, 6.53], [4.29, 2.69, 7.49], [2.87, 0.96, 8.17], [4.3, 3.56, 9.56], [2.87, 0.0, 10.35], [4.3, 1.67, 11.16], [2.86, 4.31, 12.48], [4.3, 2.62, 13.3], [2.86, 0.94, 14.12], [4.3, 3.56, 15.46], [2.86, 0.0, 16.28], [4.3, 1.69, 17.1], [2.86, 4.31, 18.44], [4.3, 2.62, 19.25], [2.86, 0.94, 20.07], [4.3, 3.56, 21.41], [2.86, 0.0, 22.23], [4.3, 1.69, 23.05], [2.87, 4.29, 24.36], [4.3, 2.61, 25.21], [2.86, 0.94, 26.03], [4.31, 3.57, 27.37], [2.84, 0.01, 28.16], [4.32, 1.61, 29.09], [2.87, 9.53, 6.53], [4.29, 7.93, 7.49], [2.87, 6.2, 8.17], [4.3, 8.8, 9.56], [2.87, 5.25, 10.35], [4.3, 6.91, 11.16], [2.86, 9.55, 12.48], [4.3, 7.86, 13.3], [2.86, 6.18, 14.12], [4.3, 8.8, 15.46], [2.86, 5.24, 16.28], [4.3, 6.93, 17.1], [2.86, 9.55, 18.44], [4.3, 7.86, 19.25], [2.86, 6.18, 20.07], [4.3, 8.8, 21.41], [2.86, 5.24, 22.23], [4.3, 6.93, 23.05], [2.87, 9.55, 24.39], [4.3, 7.86, 25.23], [2.87, 6.18, 25.95], [4.27, 8.84, 27.38], [2.88, 5.25, 28.04], [4.3, 6.61, 29.26], [5.73, 4.29, 6.53], [7.16, 2.69, 7.49], [5.73, 0.96, 8.17], [7.16, 3.56, 9.56], [5.73, 0.0, 10.35], [7.16, 1.67, 11.16], [5.73, 4.31, 12.48], [7.16, 2.62, 13.3], [5.73, 0.94, 14.12], [7.16, 3.56, 15.46], [5.73, 0.0, 16.28], [7.16, 1.69, 17.1], [5.73, 4.31, 18.44], [7.16, 2.62, 19.25], [5.73, 0.94, 20.07], [7.16, 3.56, 21.41], [5.73, 0.0, 22.23], [7.16, 1.69, 23.05], [5.72, 4.3, 24.39], [7.16, 2.62, 25.23], [5.72, 0.94, 26.01], [7.18, 3.6, 27.39], [5.73, -0.01, 28.11], [7.15, 1.34, 29.28], [5.73, 9.53, 6.53], [7.16, 7.93, 7.49], [5.73, 6.2, 8.17], [7.16, 8.8, 9.56], [5.73, 5.25, 10.35], [7.16, 6.91, 11.16], [5.73, 9.55, 12.48], [7.16, 7.86, 13.3], [5.73, 6.18, 14.12], [7.16, 8.8, 15.46], [5.73, 5.24, 16.28], [7.16, 6.93, 17.1], [5.73, 9.55, 18.44], [7.16, 7.86, 19.25], [5.73, 6.18, 20.07], [7.16, 8.8, 21.41], [5.73, 5.24, 22.23], [7.16, 6.93, 23.05], [5.73, 9.54, 24.38], [7.16, 7.85, 25.21], [5.73, 6.18, 26.01], [7.15, 8.81, 27.37], [5.73, 5.23, 28.11], [7.14, 6.85, 29.09], [6.82, 7.88, 41.5], [4.67, 9.95, 41.61], [4.67, 6.87, 40.97], [4.68, 4.75, 39.56], [6.82, 7.0, 38.76], [4.68, 9.17, 38.57], [4.68, 7.54, 36.66], [6.82, 9.74, 36.21], [6.82, 6.7, 35.76], [6.69, 5.43, 33.44], [4.57, 7.62, 33.8], [6.86, 9.3, 32.96], [6.81, 7.14, 31.6], [0.38, 9.27, 30.4], [4.61, 6.0, 31.57], [4.67, 2.64, 41.5], [2.52, 4.71, 41.61], [2.52, 1.63, 40.97], [2.53, 9.99, 39.56], [4.68, 1.76, 38.76], [2.53, 3.93, 38.57], [2.53, 2.3, 36.66], [4.68, 4.5, 36.21], [4.68, 1.46, 35.76], [4.81, 0.18, 33.45], [2.48, 2.11, 33.64], [4.63, 4.08, 32.94], [4.69, 1.9, 31.6], [6.72, 3.99, 30.52], [2.63, 0.76, 30.82], [2.52, 7.88, 41.5], [0.37, 9.95, 41.61], [0.38, 6.87, 40.97], [0.38, 4.75, 39.56], [2.53, 7.0, 38.76], [0.38, 9.17, 38.57], [0.38, 7.54, 36.66], [2.53, 9.74, 36.21], [2.53, 6.7, 35.76], [2.59, 5.33, 33.48], [0.43, 7.35, 33.64], [2.52, 9.61, 32.69], [2.44, 7.16, 31.5], [4.78, 9.24, 30.52], [0.26, 6.0, 30.83], [0.37, 2.64, 41.5], [6.82, 4.71, 41.61], [6.82, 1.63, 40.97], [6.82, 9.99, 39.56], [0.38, 1.76, 38.76], [6.82, 3.93, 38.57], [6.82, 2.3, 36.66], [0.38, 4.5, 36.21], [0.38, 1.46, 35.76], [0.31, 0.09, 33.47], [6.92, 2.4, 33.81], [0.38, 4.37, 32.7], [0.47, 1.91, 31.51], [2.52, 4.03, 30.39], [6.89, 0.75, 31.61]], "largest_force_eV_per_A": 0.024}, "notes_on_the_results": {"warnings": ["Alone, the slab of FeAs₂ has states deep in its gap, as a face that isn't fully reconstructed does. Its bare levels, the dipole and the work may therefore be far from a real surface's, and so may the line-up where the crystals hardly bond.", "The Fermi level has reached r²SCAN's own conduction band, whose carriers hold it back, so the barriers are less sure. The edges are read just behind the relaxed atoms.", "The joined cell has rearranged, moving an atom of Cu in LaCu₂ by 1.6 Å, and another search could end elsewhere."]}, "run_times": ["structure search with the learned potential PET-MAD and D3 (204 atoms): 292 s on 16 vCPUs (AMD EPYC).", "r²SCAN+rVV10 potentials and edges of a bulk crystal in our DFT code (6 atoms): 11 s on 16 vCPUs (AMD EPYC).", "HSE06 band edges of a bulk crystal in our DFT code (6 atoms): 8 s on 16 vCPUs (AMD EPYC).", "r²SCAN+rVV10 relaxation of a slab in our DFT code, 2 runs (144 to 204 atoms): 255 to 815 s each on 16 vCPUs (AMD EPYC, Intel Xeon).", "r²SCAN+rVV10 single point of a slab in our DFT code (204 atoms): 755 s on 60 vCPUs (Intel Xeon).", "r²SCAN+rVV10 single point of a slab in our DFT code, 2 runs (60 to 144 atoms): 46 to 187 s each on 16 vCPUs (AMD EPYC).", "r²SCAN+rVV10 relaxation of a slab in our DFT code (60 atoms): 119 s on 16 vCPUs (AMD EPYC)."]}